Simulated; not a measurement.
{"formula": "Mg2Ta2O7", "space_group": "P-1", "property": "surface energy and band edges", "of": {"face": "(0 1 0)", "termination": "O, with Mg at 0.91 Å beneath it as cut"}, "method": {"name": "r²SCAN on a slab", "program": "dft"}, "notes": ["The cut isn't flat, but goes round some atoms.", "The cut breaks 14.3 Mg–O (1.96 to 2.01 Å) and 7.2 Ta–O (2.12 Å) bonds per nm², for the two new faces together.", "The slab is bare and stoichiometric. A learned potential (PET-OMat) chose its cut and starting positions, from which r²SCAN relaxed it, with its middle held.", "The values leave out spin–orbit coupling.", "The remaining notes are on the crystal's structure and ground state.", "In a wide-gap oxide of Ti, V, Nb, Ta, Mo or W, the gap in r²SCAN is typically 0 to 15% below the measured edge of absorption, by our tests."], "caution": "Some of these results are doubtful; see the notes after them.", "structure": {"cell": {"a": 5.26, "b": 5.095, "c": 5.429, "alpha": 102.3, "beta": 101.92, "gamma": 92.88}, "sites": [["Mg", "2i", 0.034, 0.3414, 0.252], ["Ta", "2i", 0.4194, 0.2073, 0.8087], ["O", "1f", 0.5, 0, 0.5], ["O", "2i", 0.1254, 0.3201, 0.6163], ["O", "2i", 0.2594, 0.9268, 0.9398], ["O", "2i", 0.3279, 0.4743, 0.1276]], "relaxed_in": "r²SCAN", "starting_structure": "a guess, made by putting other elements into another crystal's structure, and relaxing or resizing it with learned potentials", "slab": {"atoms": 55, "thickness_A": 24.8, "surface_cell": {"a": 5.26, "b": 5.43, "gamma": 101.9}}}, "values": {"surface_energy_J_per_m2": null, "ionisation_energy_eV": null, "electron_affinity_eV": null}, "ground_state": {"method": "r²SCAN", "program": "dft", "energy_above_hull_meV_per_atom": 41, "magnetic_order": "none"}, "notes_on_the_results": {"notes": ["More than 3.5 Å below the face, neighbouring atoms move 0.6 Å against each other as the slab relaxes, so it may no longer be a piece of this crystal. So its figures are unreliable, and none is given as a value.", "The remaining notes are on the crystal's structure and ground state.", "The crystal's relaxation began in space group P-1 with 22 atoms in the primitive cell, and ended within 0.03 Å of a smaller cell in that group."], "on_the_method": {"known_error": "None applies, since it gives no value."}}, "run_times": {"this_property": ["The learned potential PET-OMat, first guess at the structure, which DFT may not use (11 atoms): 12 s on 4 vCPUs (AMD EPYC).", "The learned potential PET-OMat, screening and relaxations of candidate slabs, 4 runs (at most 128 atoms): from 63 s (1 face) to 7.5 min (15 faces) on 16 vCPUs (AMD EPYC), summing to 11 min.", "r²SCAN relaxation in a fixed cell, 8 runs (cell with vacuum): from 11 s (22 atoms, 12 k-points, 6 steps) to 44 s (55 atoms, 12 k-points, 10 steps) on 16 vCPUs (AMD EPYC), summing to 3.0 min.", "r²SCAN single point, 8 runs: from 9 s (11 atoms, 80 k-points) to 24 s (22 atoms, 16 k-points, cell with vacuum) on 4 vCPUs (AMD EPYC), summing to 1.9 min.", "r²SCAN single point, 7 runs (cell with vacuum): from 10 s (33 atoms, 16 k-points) to 25 s (66 atoms, 8 k-points) on 16 vCPUs (AMD EPYC), summing to 1.8 min.", "r²SCAN single point with band energies, 4 runs (cell with vacuum): from 24 s (33 atoms, 16 k-points, bands at 38 k-points) to 44 s (66 atoms, 8 k-points, bands at 22 k-points) on 16 vCPUs (AMD EPYC), summing to 2.3 min.", "r²SCAN single point with band energies, 2 runs (11 atoms, bands at 1 k-point): 6 s (36 k-points) and 8 s (48 k-points) on 4 vCPUs (AMD EPYC).", "HSE06 single point with band energies (11 atoms, 36 k-points, bands at 5 k-points): 12 s on 16 vCPUs (AMD EPYC).", "HSE06 single point, 3 runs (cell with vacuum): from 21 s (22 atoms, 9 k-points) to 45 s (44 atoms, 6 k-points) on 16 vCPUs (AMD EPYC), summing to 91 s.", "Together these used 5.5 vCPU-hours.", "These runs were for 4 cuts of its faces together."]}}